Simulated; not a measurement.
{"material": "I4/mcm BaTe₂(100) on P6₃/mmc MoTe₂(0001)", "family": "junctions of semiconductors and insulators", "design": {"substrate": "MoTe2", "film": "BaTe2", "fit": 1}, "method": "One abrupt interface between two stoichiometric slabs in vacuum, at 0 K, with the film strained to the substrate. Indices are on the axes of each space group's standard setting. Each crystal was relaxed beforehand in r²SCAN+rVV10 in VASP. The learned potential PET-MAD ranked its faces and endings, and with D3 chose the arrangement, and but for magnetic metals and some other magnets set the film's thinning and inner displacements and each slab's far face, which DFT holds as they are. r²SCAN+rVV10 in our DFT code (PAW, 480 eV, dipole correction) relaxed up to 6 Å on each side of the interface, and the same atoms of each slab alone, for up to three pairs of endings. The values are those of the pair with the highest work of separation less the cost of its two cuts, which is the potential's less what the bare slabs gain in DFT. Band edges are those of the unstrained bulk crystals in HSE06, plus any spin–orbit shift from r²SCAN in VASP, lined up by the atoms' potentials in each slab's middle, and followed to the interface along any field there.", "check_against_measurements": {"summary": "The valence offsets were compared with published measurements on 103 pairs, whatever face was measured, and the conduction offsets on 40, many of them derived from measured gaps. They were 0.91 and 0.93 eV off (root mean square). Half of the valence offsets were within 0.38 eV, but 19 missed by over 1 eV, and the worst by 3.9 eV. Sorted afterwards, those with a face that is said to be made neutral by a partly filled plane, or with a warning of a field, did no better than predicting no change, and those with a gap of over 6 eV were about 1.2 eV off. The work and the dipole are unchecked. About a fifth of the library was added after this comparison: most of its magnets, ordered alloys and semimetals, every crystal of over 24 atoms, and those with Pr, Nd or a noble gas.", "properties": {"valence offset": {"bar": "missed, with a mean error in a change of 0.92 eV, against a bar of 0.35 and 1.76 for predicting no change", "least_change_taken_as_resolved": "0.95 eV"}, "conduction offset": {"bar": "missed, with a mean error in a change of 0.70 eV, against a bar of 0.35 and 1.42 for predicting no change", "least_change_taken_as_resolved": "0.95 eV"}}}, "warnings": ["Nothing tests how far the two crystals would react in time, or whether this interface could be grown. Other faces, endings or oxygen contents can give very different values."], "substrate": {"formula": "MoTe2", "space_group": "P6_3/mmc", "lattice_lengths_A": [3.546, 3.546, 14.239], "face": "(0001)", "cells_in_the_ending": 1, "outer_planes_before_relaxing": "Te, Mo at 1.8 Å", "on_the_relaxed_bare_face": "each element's outermost atom lies at a depth of 0.0 Å for Te and 1.8 Å for Mo", "hse06_gap_eV": 1.21, "r2scan_rvv10_gap_without_spin_orbit_coupling_eV": 0.9, "spin_orbit_coupling_included": true, "bare_ionisation_energy_eV": 5.14, "bare_electron_affinity_eV": 3.93}, "film": {"formula": "BaTe2", "space_group": "I4/mcm", "lattice_lengths_A": [7.206, 7.206, 8.941], "face": "(100)", "cells_in_the_ending": 1, "outer_planes_before_relaxing": "Te₂, Ba₂ at 1.0 Å, Te₂ at 2.0 Å", "on_the_relaxed_bare_face": "each element's outermost atom lies at a depth of 0.0 Å for Te and 1.2 Å for Ba", "note": "The lattice lengths are the unstrained crystal's, and the bare levels the strained film's.", "hse06_gap_eV": 1.08, "r2scan_rvv10_gap_without_spin_orbit_coupling_eV": 0.75, "spin_orbit_coupling_included": true, "bare_ionisation_energy_eV": 4.52, "bare_electron_affinity_eV": 3.44}, "fit": "2 cells of BaTe₂(100) on 12 of MoTe₂(0001), with [010] along [11-20], in 130.7 Å² and 228 atoms; the film is strained by +3.0% and −1.6% in the plane and +0.2% along its normal", "values": {"valence_offset_eV": 0.75, "conduction_offset_eV": 0.62, "work_of_separation_J_per_m2": 0.31, "shortest_distance_across_A": 3.19, "interface_dipole_eV": 0.13, "alignment": "staggered (type II), with the lower conduction edge in MoTe₂ and the higher valence edge in BaTe₂"}, "standard_errors": {}, "definitions": {"valence_offset_eV": "The film's valence edge less the substrate's.", "conduction_offset_eV": "The film's conduction edge less the substrate's.", "work_of_separation_J_per_m2": "The energy to part the interface into two relaxed slabs, with the film still strained.", "shortest_distance_across_A": "The shortest distance between an atom of the substrate and one of the film.", "interface_dipole_eV": "How far joining raises the film's levels against the substrate's, from where a common vacuum level puts them."}, "search": ["the learned potential PET-MAD, with D3's dispersion, relaxed 32 placings, and has a work of separation of 0.31 J/m² for this one", "MoTe₂ ends, before relaxing and in one cell of its face, in Te, Mo at 1.8 Å", "BaTe₂ ends, before relaxing and in one cell of its face, in Te₂, Ba₂ at 1.0 Å, Te₂ at 2.0 Å"], "other_endings": [], "bonding": "shortest distance across 3.19 Å (Te–Te, the film's atom first); contacts within 1.17 times their covalent radii and 0.7 Å of both atoms' shortest: Te–Te 0.8 per nm² at 3.19 Å, Ba–Te 0.8 per nm² at 4.10 Å", "structure": {"cell_A": [[-7.092, 0.0, 0.0], [0.0, -18.425, 0.0], [0.0, 0.0, 64.8]], "symbols": "Te Mo Te Te Mo Te Te Mo Te Te Mo Te Te Mo Te Te Mo Te Te Mo Te Te Mo Te Te Mo Te Te Mo Te Te Mo Te Te Mo Te Te Mo Te Te Mo Te Te Mo Te Te Mo Te Te Mo Te Te Mo Te Te Mo Te Te Mo Te Te Mo Te Te Mo Te Te Mo Te Te Mo Te Te Mo Te Te Mo Te Te Mo Te Te Mo Te Te Mo Te Te Mo Te Te Mo Te Te Mo Te Te Mo Te Te Mo Te Te Mo Te Te Mo Te Te Mo Te Te Mo Te Te Mo Te Te Mo Te Te Mo Te Te Mo Te Te Mo Te Te Mo Te Te Mo Te Te Mo Te Te Mo Te Te Mo Te Te Te Ba Ba Te Te Te Te Ba Ba Te Te Te Te Ba Ba Te Te Te Te Ba Ba Te Te Te Te Ba Ba Te Te Te Te Ba Ba Te Te Te Te Ba Ba Te Te Te Te Ba Ba Te Te Te Te Ba Ba Te Te Te Te Ba Ba Te Te Te Te Ba Ba Te Te Te Te Ba Ba Te Te Te Te Ba Ba Te Te Te Te Ba Ba Te Te", "substrate_atoms": 144, "positions_from_the_learned_potential_A": [[-3.55, -14.33, 6.62], [-5.33, -13.31, 8.41], [-3.55, -14.33, 10.21], [-5.32, -13.31, 13.69], [-3.55, -14.33, 15.48], [-5.32, -13.31, 17.28], [-3.55, -14.33, 20.8], [-5.32, -13.31, 22.6], [-3.55, -14.33, 24.4], [-5.32, -13.29, 27.89], [-3.55, -14.32, 29.68], [-5.33, -13.31, 31.5], [-0.0, -14.33, 6.62], [-1.78, -13.31, 8.41], [-0.01, -14.33, 10.21], [-1.77, -13.31, 13.69], [-0.0, -14.33, 15.48], [-1.77, -13.31, 17.28], [-0.0, -14.33, 20.8], [-1.77, -13.31, 22.6], [-0.0, -14.33, 24.4], [-1.78, -13.3, 27.88], [-7.09, -14.32, 29.69], [-1.79, -13.3, 31.46], [-1.78, -11.26, 6.62], [-3.55, -10.24, 8.41], [-1.78, -11.26, 10.21], [-3.55, -10.24, 13.69], [-1.77, -11.26, 15.48], [-3.55, -10.24, 17.28], [-1.77, -11.26, 20.8], [-3.55, -10.24, 22.6], [-1.77, -11.26, 24.4], [-3.58, -10.22, 27.89], [-1.81, -11.25, 29.66], [-3.56, -10.23, 31.49], [-3.55, -8.19, 6.62], [-5.33, -7.16, 8.41], [-3.55, -8.19, 10.21], [-5.32, -7.17, 13.69], [-3.55, -8.19, 15.48], [-5.32, -7.17, 17.28], [-3.55, -8.19, 20.8], [-5.32, -7.17, 22.6], [-3.55, -8.19, 24.4], [-5.32, -7.16, 27.9], [-3.56, -8.18, 29.7], [-5.32, -7.14, 31.5], [-5.32, -11.26, 6.62], [-0.01, -10.24, 8.41], [-5.32, -11.26, 10.21], [-7.09, -10.24, 13.69], [-5.32, -11.26, 15.48], [-7.09, -10.24, 17.28], [-5.32, -11.26, 20.8], [-7.09, -10.24, 22.6], [-5.32, -11.26, 24.4], [-0.01, -10.22, 27.9], [-5.33, -11.26, 29.7], [-0.05, -10.25, 31.44], [-0.0, -8.19, 6.62], [-1.78, -7.16, 8.41], [-0.01, -8.19, 10.21], [-1.77, -7.17, 13.69], [-0.0, -8.19, 15.48], [-1.77, -7.17, 17.28], [-0.0, -8.19, 20.8], [-1.77, -7.17, 22.6], [-0.0, -8.19, 24.4], [-1.77, -7.17, 27.91], [-0.0, -8.18, 29.7], [-1.78, -7.16, 31.49], [-1.78, -5.12, 6.62], [-3.55, -4.09, 8.41], [-1.78, -5.12, 10.21], [-3.55, -4.09, 13.69], [-1.77, -5.12, 15.48], [-3.55, -4.09, 17.28], [-1.77, -5.12, 20.8], [-3.55, -4.09, 22.6], [-1.77, -5.12, 24.4], [-3.51, -4.11, 27.87], [-1.75, -5.11, 29.69], [-3.51, -4.06, 31.48], [-3.55, -2.05, 6.62], [-5.33, -1.02, 8.41], [-3.55, -2.05, 10.21], [-5.32, -1.02, 13.69], [-3.55, -2.05, 15.48], [-5.32, -1.02, 17.28], [-3.55, -2.05, 20.8], [-5.32, -1.02, 22.6], [-3.55, -2.05, 24.4], [-5.27, -1.02, 27.84], [-3.47, -2.05, 29.63], [-5.24, -1.02, 31.37], [-5.32, -5.12, 6.62], [-0.01, -4.09, 8.41], [-5.32, -5.12, 10.21], [-0.0, -4.09, 13.69], [-5.32, -5.12, 15.48], [-0.0, -4.09, 17.28], [-5.32, -5.12, 20.8], [-0.0, -4.09, 22.6], [-5.32, -5.12, 24.4], [-7.07, -4.1, 27.88], [-5.29, -5.11, 29.69], [-7.05, -4.04, 31.44], [-0.0, -2.05, 6.62], [-1.78, -1.02, 8.41], [-0.01, -2.05, 10.21], [-1.77, -1.02, 13.69], [-0.0, -2.05, 15.48], [-1.77, -1.02, 17.28], [-0.0, -2.05, 20.8], [-1.77, -1.02, 22.6], [-0.0, -2.05, 24.4], [-1.73, -1.0, 27.83], [-7.06, -2.02, 29.63], [-1.72, -1.02, 31.45], [-1.78, -17.4, 6.62], [-3.55, -16.38, 8.41], [-1.78, -17.4, 10.21], [-3.55, -16.38, 13.69], [-1.77, -17.4, 15.48], [-3.55, -16.38, 17.28], [-1.77, -17.4, 20.8], [-3.55, -16.38, 22.6], [-1.77, -17.4, 24.4], [-3.51, -16.35, 27.86], [-1.74, -17.4, 29.65], [-3.52, -16.38, 31.46], [-5.32, -17.4, 6.62], [-0.01, -16.38, 8.41], [-5.32, -17.4, 10.21], [-0.0, -16.38, 13.69], [-5.32, -17.4, 15.48], [-0.0, -16.38, 17.28], [-5.32, -17.4, 20.8], [-0.0, -16.38, 22.6], [-5.32, -17.4, 24.4], [-7.07, -16.36, 27.86], [-5.28, -17.38, 29.63], [-7.05, -16.4, 31.43], [-0.83, -0.86, 58.18], [-5.68, -5.47, 58.17], [-3.25, -3.17, 57.02], [-3.26, -16.99, 57.01], [-5.9, -0.87, 56.26], [-0.63, -14.68, 56.27], [-4.21, -5.47, 54.54], [-2.3, -0.87, 54.54], [-6.81, -16.99, 53.56], [-6.81, -3.18, 53.55], [-2.3, -14.69, 52.52], [-4.23, -0.86, 52.53], [-0.67, -0.86, 50.93], [-5.84, -5.48, 50.93], [-3.26, -3.17, 49.93], [-3.26, -16.99, 49.92], [-5.85, -0.87, 48.91], [-0.68, -5.47, 48.92], [-4.22, -5.47, 47.32], [-2.3, -0.87, 47.31], [-6.81, -16.99, 46.32], [-6.81, -3.17, 46.31], [-2.3, -5.48, 45.3], [-4.23, -0.86, 45.31], [-0.67, -0.86, 43.71], [-5.84, -5.48, 43.7], [-3.26, -3.17, 42.71], [-3.26, -16.99, 42.7], [-5.85, -0.87, 41.69], [-0.68, -5.47, 41.7], [-4.22, -5.47, 40.1], [-2.3, -0.87, 40.09], [-6.81, -16.98, 39.1], [-6.81, -3.19, 39.09], [-2.33, -5.46, 38.03], [-4.26, -0.86, 38.1], [-0.74, -0.85, 36.54], [-5.74, -5.46, 36.46], [-3.27, -3.12, 35.52], [-3.28, -17.03, 35.51], [-5.91, -0.88, 34.52], [-0.76, -5.49, 34.68], [-0.83, -10.07, 58.18], [-5.68, -14.68, 58.17], [-3.25, -12.38, 57.02], [-3.26, -7.78, 57.01], [-5.9, -10.08, 56.26], [-0.63, -5.47, 56.27], [-4.21, -14.68, 54.54], [-2.3, -10.08, 54.54], [-6.81, -7.78, 53.56], [-6.81, -12.39, 53.55], [-2.3, -5.48, 52.52], [-4.23, -10.08, 52.53], [-0.67, -10.08, 50.93], [-5.84, -14.69, 50.93], [-3.26, -12.38, 49.93], [-3.26, -7.78, 49.92], [-5.85, -10.08, 48.91], [-0.68, -14.68, 48.92], [-4.22, -14.68, 47.32], [-2.3, -10.09, 47.31], [-6.81, -7.77, 46.32], [-6.81, -12.39, 46.31], [-2.3, -14.69, 45.3], [-4.23, -10.08, 45.31], [-0.67, -10.08, 43.71], [-5.84, -14.69, 43.7], [-3.26, -12.38, 42.71], [-3.26, -7.78, 42.7], [-5.85, -10.08, 41.69], [-0.68, -14.68, 41.7], [-4.22, -14.68, 40.1], [-2.3, -10.09, 40.09], [-6.8, -7.78, 39.06], [-6.81, -12.39, 39.06], [-2.33, -14.7, 38.04], [-4.17, -10.08, 38.02], [-0.71, -10.08, 36.4], [-5.77, -14.72, 36.45], [-3.24, -12.41, 35.53], [-3.22, -7.76, 35.52], [-5.64, -10.06, 34.66], [-0.76, -14.67, 34.63]], "relaxed_positions_A": [[-3.55, -14.33, 6.62], [-5.33, -13.31, 8.41], [-3.55, -14.33, 10.21], [-5.32, -13.31, 13.69], [-3.55, -14.33, 15.48], [-5.32, -13.31, 17.28], [-3.55, -14.33, 20.8], [-5.32, -13.31, 22.6], [-3.55, -14.33, 24.4], [-5.33, -13.29, 27.9], [-3.56, -14.33, 29.68], [-5.33, -13.31, 31.5], [-0.0, -14.33, 6.62], [-1.78, -13.31, 8.41], [-0.01, -14.33, 10.21], [-1.77, -13.31, 13.69], [0.0, -14.33, 15.48], [-1.77, -13.31, 17.28], [0.0, -14.33, 20.8], [-1.77, -13.31, 22.6], [0.0, -14.33, 24.4], [-1.78, -13.3, 27.89], [-7.09, -14.32, 29.7], [-1.8, -13.3, 31.47], [-1.78, -11.26, 6.62], [-3.55, -10.24, 8.41], [-1.78, -11.26, 10.21], [-3.55, -10.24, 13.69], [-1.77, -11.26, 15.48], [-3.55, -10.24, 17.28], [-1.77, -11.26, 20.8], [-3.55, -10.24, 22.6], [-1.77, -11.26, 24.4], [-3.59, -10.22, 27.9], [-1.82, -11.25, 29.67], [-3.57, -10.23, 31.5], [-3.55, -8.19, 6.62], [-5.33, -7.16, 8.41], [-3.55, -8.19, 10.21], [-5.32, -7.17, 13.69], [-3.55, -8.19, 15.48], [-5.32, -7.17, 17.28], [-3.55, -8.19, 20.8], [-5.32, -7.17, 22.6], [-3.55, -8.19, 24.4], [-5.33, -7.16, 27.92], [-3.57, -8.19, 29.7], [-5.32, -7.14, 31.52], [-5.32, -11.26, 6.62], [-0.01, -10.24, 8.41], [-5.32, -11.26, 10.21], [-7.09, -10.24, 13.69], [-5.32, -11.26, 15.48], [-7.09, -10.24, 17.28], [-5.32, -11.26, 20.8], [-7.09, -10.24, 22.6], [-5.32, -11.26, 24.4], [-0.02, -10.22, 27.91], [-5.35, -11.25, 29.72], [-0.06, -10.24, 31.47], [-0.0, -8.19, 6.62], [-1.78, -7.16, 8.41], [-0.01, -8.19, 10.21], [-1.77, -7.17, 13.69], [0.0, -8.19, 15.48], [-1.77, -7.17, 17.28], [0.0, -8.19, 20.8], [-1.77, -7.17, 22.6], [0.0, -8.19, 24.4], [-1.77, -7.16, 27.92], [-0.0, -8.18, 29.72], [-1.79, -7.16, 31.5], [-1.78, -5.12, 6.62], [-3.55, -4.09, 8.41], [-1.78, -5.12, 10.21], [-3.55, -4.09, 13.69], [-1.77, -5.12, 15.48], [-3.55, -4.09, 17.28], [-1.77, -5.12, 20.8], [-3.55, -4.09, 22.6], [-1.77, -5.12, 24.4], [-3.51, -4.12, 27.88], [-1.74, -5.11, 29.71], [-3.51, -4.06, 31.49], [-3.55, -2.05, 6.62], [-5.33, -1.02, 8.41], [-3.55, -2.05, 10.21], [-5.32, -1.02, 13.69], [-3.55, -2.05, 15.48], [-5.32, -1.02, 17.28], [-3.55, -2.05, 20.8], [-5.32, -1.02, 22.6], [-3.55, -2.05, 24.4], [-5.26, -1.02, 27.85], [-3.47, -2.05, 29.63], [-5.23, -1.01, 31.38], [-5.32, -5.12, 6.62], [-0.01, -4.09, 8.41], [-5.32, -5.12, 10.21], [0.0, -4.09, 13.69], [-5.32, -5.12, 15.48], [0.0, -4.09, 17.28], [-5.32, -5.12, 20.8], [0.0, -4.09, 22.6], [-5.32, -5.12, 24.4], [-7.06, -4.1, 27.89], [-5.29, -5.1, 29.7], [-7.05, -4.03, 31.46], [-0.0, -2.05, 6.62], [-1.78, -1.02, 8.41], [-0.01, -2.05, 10.21], [-1.77, -1.02, 13.69], [0.0, -2.05, 15.48], [-1.77, -1.02, 17.28], [0.0, -2.05, 20.8], [-1.77, -1.02, 22.6], [0.0, -2.05, 24.4], [-1.72, -1.0, 27.84], [-7.05, -2.02, 29.65], [-1.73, -1.02, 31.46], [-1.78, -17.4, 6.62], [-3.55, -16.38, 8.41], [-1.78, -17.4, 10.21], [-3.55, -16.38, 13.69], [-1.77, -17.4, 15.48], [-3.55, -16.38, 17.28], [-1.77, -17.4, 20.8], [-3.55, -16.38, 22.6], [-1.77, -17.4, 24.4], [-3.51, -16.35, 27.86], [-1.75, -17.39, 29.66], [-3.52, -16.38, 31.47], [-5.32, -17.4, 6.62], [-0.01, -16.38, 8.41], [-5.32, -17.4, 10.21], [0.0, -16.38, 13.69], [-5.32, -17.4, 15.48], [0.0, -16.38, 17.28], [-5.32, -17.4, 20.8], [0.0, -16.38, 22.6], [-5.32, -17.4, 24.4], [-7.07, -16.35, 27.87], [-5.28, -17.38, 29.63], [-7.05, -16.4, 31.45], [-0.83, -0.86, 58.18], [-5.68, -5.47, 58.18], [-3.25, -3.17, 57.03], [-3.26, -16.99, 57.02], [-5.9, -0.87, 56.27], [-0.63, -14.68, 56.27], [-4.21, -5.47, 54.55], [-2.3, -0.87, 54.54], [-6.81, -16.99, 53.56], [-6.81, -3.18, 53.56], [-2.3, -14.69, 52.53], [-4.23, -0.86, 52.54], [-0.67, -0.86, 50.94], [-5.84, -5.48, 50.93], [-3.26, -3.17, 49.93], [-3.26, -16.99, 49.93], [-5.85, -0.87, 48.92], [-0.68, -5.47, 48.93], [-4.22, -5.47, 47.33], [-2.3, -0.87, 47.32], [-6.81, -16.99, 46.32], [-6.81, -3.17, 46.32], [-2.3, -5.48, 45.31], [-4.23, -0.86, 45.32], [-0.67, -0.86, 43.72], [-5.84, -5.48, 43.71], [-3.26, -3.17, 42.71], [-3.26, -16.99, 42.71], [-5.85, -0.87, 41.7], [-0.68, -5.47, 41.71], [-4.22, -5.47, 40.11], [-2.3, -0.87, 40.1], [-6.81, -16.98, 39.11], [-6.81, -3.18, 39.09], [-2.34, -5.46, 38.03], [-4.26, -0.87, 38.11], [-0.74, -0.85, 36.56], [-5.72, -5.44, 36.45], [-3.25, -3.11, 35.5], [-3.27, -17.03, 35.51], [-5.94, -0.89, 34.49], [-0.76, -5.52, 34.67], [-0.83, -10.07, 58.18], [-5.68, -14.68, 58.18], [-3.25, -12.38, 57.03], [-3.26, -7.78, 57.02], [-5.9, -10.08, 56.27], [-0.63, -5.47, 56.27], [-4.21, -14.68, 54.55], [-2.3, -10.08, 54.54], [-6.81, -7.78, 53.56], [-6.81, -12.39, 53.56], [-2.3, -5.48, 52.53], [-4.23, -10.08, 52.54], [-0.67, -10.08, 50.94], [-5.84, -14.69, 50.93], [-3.26, -12.38, 49.93], [-3.26, -7.78, 49.93], [-5.85, -10.08, 48.92], [-0.68, -14.68, 48.93], [-4.22, -14.68, 47.33], [-2.3, -10.09, 47.32], [-6.81, -7.77, 46.32], [-6.81, -12.39, 46.32], [-2.3, -14.69, 45.31], [-4.23, -10.08, 45.32], [-0.67, -10.08, 43.72], [-5.84, -14.69, 43.71], [-3.26, -12.38, 42.71], [-3.26, -7.78, 42.71], [-5.85, -10.08, 41.7], [-0.68, -14.68, 41.71], [-4.22, -14.68, 40.11], [-2.3, -10.09, 40.1], [-6.8, -7.78, 39.06], [-6.8, -12.38, 39.06], [-2.33, -14.7, 38.05], [-4.17, -10.08, 38.01], [-0.72, -10.09, 36.38], [-5.76, -14.73, 36.46], [-3.25, -12.41, 35.53], [-3.23, -7.76, 35.52], [-5.64, -10.08, 34.64], [-0.75, -14.64, 34.62]], "largest_force_eV_per_A": 0.042}, "run_times": ["structure search with the learned potential PET-MAD and D3 (228 atoms): 230 s on 16 vCPUs (Intel Xeon).", "r²SCAN+rVV10 potentials and edges of a bulk crystal in our DFT code, 2 runs (6 atoms): 4 to 13 s each on 16 vCPUs (AMD EPYC, Intel Xeon).", "HSE06 band edges of a bulk crystal in our DFT code, 2 runs (6 atoms): 25 to 31 s each on 16 vCPUs (AMD EPYC, Intel Xeon).", "r²SCAN+rVV10 relaxation of a slab in our DFT code, 3 runs (84 to 228 atoms): 72 to 1,115 s each on 16 vCPUs (AMD EPYC).", "r²SCAN+rVV10 single point of a slab in our DFT code (228 atoms): 344 s on 60 vCPUs (AMD EPYC).", "r²SCAN+rVV10 single point of a slab in our DFT code, 2 runs (84 to 144 atoms): 114 to 302 s each on 16 vCPUs (AMD EPYC)."]}